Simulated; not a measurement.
{"series": "The wires of Nb3Al (A15) along [110]", "what_changes": "the diameter, and with it the cross-section's shape and any surplus element", "about": "These values are gathered from the members' own records, and the series may have further members that aren't given here. A pair of members is compared in the methods that have both. The methods disagree on it if two put it in opposite orders, each by more than any stated margin, and it's otherwise too close to tell if one is within that margin. Signs are counted likewise. A percentage is null where the mean size is within the margin. Agreement between methods doesn't show that they're right.", "quantities": [{"quantity": "the ballistic conductance per area along [110], in 1/(fΩ m²)", "methods_and_checks": [{"for": ["0.46 nm, of Al2Nb5"], "about": "Plane-wave DFT in VASP, for perfect, free-standing cuts through the crystal, relaxed in r²SCAN in their shortest repeat, and scaled to each other method's lattice. Sizes are nominal. The ballistic conductance counts the open channels at 300 K, and isn't a resistivity. It hasn't been checked against measurements."}, {"for": ["0.58 nm, of Al3Nb8", "0.86 nm, of Al6Nb18", "0.92 nm, of Al7Nb21"], "about": "Plane-wave DFT in VASP, for perfect, free-standing cuts through the crystal, relaxed in r²SCAN in their shortest repeat, and scaled to each other method's lattice. PBEsol+SOC has spin–orbit coupling. Sizes are nominal. The ballistic conductance counts the open channels at 300 K, and isn't a resistivity. It hasn't been checked against measurements."}], "members": [{"member": "0.46 nm, of Al2Nb5", "note": "It has moments in r²SCAN, unlike the bulk in these runs. r²SCAN tends to overestimate a metal's moments, so they may be too large or spurious. In r²SCAN it has a gap, so only thermal carriers conduct, and their number is very unsure, as these functionals usually underestimate gaps. The work function is then counted from within that gap.", "r²SCAN": 0.007, "PBEsol": 0.558, "RPBE": 0.376}, {"member": "0.58 nm, of Al3Nb8", "note": "An atom moved by 0.6 Å from the ideal cut, so this has partly rebuilt itself, and may no longer have the named faces or the crystal's packing. It has moments in r²SCAN, unlike the bulk in these runs. r²SCAN tends to overestimate a metal's moments, so they may be too large or spurious. The methods differ by over half on the largest moment, which is part of their spread. PBEsol's state has some spin, which PBEsol+SOC leaves out, so their difference needn't have the size, or even the sign, of spin–orbit coupling's own effect. In r²SCAN it has a gap, so only thermal carriers conduct, and their number is very unsure, as these functionals usually underestimate gaps. The work function is then counted from within that gap. In PBEsol, RPBE and PBEsol+SOC the conductance changes by over half within 0.1 eV of the chemical potential, so a small error in the levels would move it much.", "r²SCAN": 0.0299, "PBEsol": 0.4, "RPBE": 0.234, "PBEsol+SOC": 0.425}, {"member": "0.86 nm, of Al6Nb18", "note": "It has moments in r²SCAN, unlike the bulk in these runs. r²SCAN tends to overestimate a metal's moments, so they may be too large or spurious. The methods differ by over half on the largest moment, which is part of their spread. PBEsol's state has some spin, which PBEsol+SOC leaves out, so their difference needn't have the size, or even the sign, of spin–orbit coupling's own effect.", "r²SCAN": 0.131, "PBEsol": 0.235, "RPBE": 0.169, "PBEsol+SOC": 0.239}, {"member": "0.92 nm, of Al7Nb21", "note": "It has moments in r²SCAN, unlike the bulk in these runs. r²SCAN tends to overestimate a metal's moments, so they may be too large or spurious. The methods differ by over half on the largest moment, which is part of their spread. PBEsol's state has some spin, which PBEsol+SOC leaves out, so their difference needn't have the size, or even the sign, of spin–orbit coupling's own effect.", "r²SCAN": 0.152, "PBEsol": 0.151, "RPBE": 0.127, "PBEsol+SOC": 0.156}], "agreement": {"margin": 0.03, "all methods": {"on_each_member's_sign": {"agree": 2, "disagree": 0, "too_close_to_tell": 2}, "on_each_pair's_order": {"agree": 0, "disagree": 4, "too_close_to_tell": 2}}, "PBEsol against r²SCAN": {"on_each_member's_sign": {"agree": 2, "disagree": 0, "too_close_to_tell": 2}, "on_each_pair's_order": {"agree": 0, "disagree": 4, "too_close_to_tell": 2}, "mean_difference": 0.256, "mean_absolute_difference_as_percent_of_the_mean_size": 320.8, "mean_absolute_difference_in_changes_between_members_as_percent_of_their_mean_size": 358.5}, "RPBE against r²SCAN": {"on_each_member's_sign": {"agree": 2, "disagree": 0, "too_close_to_tell": 2}, "on_each_pair's_order": {"agree": 0, "disagree": 4, "too_close_to_tell": 2}, "mean_difference": 0.147, "mean_absolute_difference_as_percent_of_the_mean_size": 198.8, "mean_absolute_difference_in_changes_between_members_as_percent_of_their_mean_size": 251.5}, "PBEsol+SOC against r²SCAN": {"on_each_member's_sign": {"agree": 2, "disagree": 0, "too_close_to_tell": 1}, "on_each_pair's_order": {"agree": 0, "disagree": 2, "too_close_to_tell": 1}, "mean_difference": 0.169, "mean_absolute_difference_as_percent_of_the_mean_size": 162.1, "mean_absolute_difference_in_changes_between_members_as_percent_of_their_mean_size": 320.3}}}, {"quantity": "the excess energy over the bulk and any surplus element, for the nominal surface, in J/m²", "methods_and_checks": [{"for": ["0.46 nm, of Al2Nb5"], "about": "Plane-wave DFT in VASP, for perfect, free-standing cuts through the crystal, relaxed in r²SCAN in their shortest repeat, and scaled to each other method's lattice. Sizes are nominal. The ballistic conductance counts the open channels at 300 K, and isn't a resistivity. It hasn't been checked against measurements."}, {"for": ["0.58 nm, of Al3Nb8", "0.86 nm, of Al6Nb18", "0.92 nm, of Al7Nb21"], "about": "Plane-wave DFT in VASP, for perfect, free-standing cuts through the crystal, relaxed in r²SCAN in their shortest repeat, and scaled to each other method's lattice. PBEsol+SOC has spin–orbit coupling. Sizes are nominal. The ballistic conductance counts the open channels at 300 K, and isn't a resistivity. It hasn't been checked against measurements."}], "members": [{"member": "0.46 nm, of Al2Nb5", "note": "It has moments in r²SCAN, unlike the bulk in these runs. r²SCAN tends to overestimate a metal's moments, so they may be too large or spurious. In r²SCAN it has a gap, so only thermal carriers conduct, and their number is very unsure, as these functionals usually underestimate gaps. The work function is then counted from within that gap.", "r²SCAN": 2.38, "PBEsol": 2.55, "RPBE": 2.07}, {"member": "0.58 nm, of Al3Nb8", "note": "An atom moved by 0.6 Å from the ideal cut, so this has partly rebuilt itself, and may no longer have the named faces or the crystal's packing. It has moments in r²SCAN, unlike the bulk in these runs. r²SCAN tends to overestimate a metal's moments, so they may be too large or spurious. The methods differ by over half on the largest moment, which is part of their spread. PBEsol's state has some spin, which PBEsol+SOC leaves out, so their difference needn't have the size, or even the sign, of spin–orbit coupling's own effect. In r²SCAN it has a gap, so only thermal carriers conduct, and their number is very unsure, as these functionals usually underestimate gaps. The work function is then counted from within that gap. In PBEsol, RPBE and PBEsol+SOC the conductance changes by over half within 0.1 eV of the chemical potential, so a small error in the levels would move it much.", "r²SCAN": 2.27, "PBEsol": 2.39, "RPBE": 1.96}, {"member": "0.86 nm, of Al6Nb18", "note": "It has moments in r²SCAN, unlike the bulk in these runs. r²SCAN tends to overestimate a metal's moments, so they may be too large or spurious. The methods differ by over half on the largest moment, which is part of their spread. PBEsol's state has some spin, which PBEsol+SOC leaves out, so their difference needn't have the size, or even the sign, of spin–orbit coupling's own effect.", "r²SCAN": 2.32, "PBEsol": 2.45, "RPBE": 2.01}, {"member": "0.92 nm, of Al7Nb21", "note": "It has moments in r²SCAN, unlike the bulk in these runs. r²SCAN tends to overestimate a metal's moments, so they may be too large or spurious. The methods differ by over half on the largest moment, which is part of their spread. PBEsol's state has some spin, which PBEsol+SOC leaves out, so their difference needn't have the size, or even the sign, of spin–orbit coupling's own effect.", "r²SCAN": 2.33, "PBEsol": 2.45, "RPBE": 2.02}], "agreement": {"margin": 0.03, "all methods": {"on_each_member's_sign": {"agree": 4, "disagree": 0}, "on_each_pair's_order": {"agree": 5, "disagree": 0, "too_close_to_tell": 1}}, "PBEsol against r²SCAN": {"on_each_member's_sign": {"agree": 4, "disagree": 0}, "on_each_pair's_order": {"agree": 5, "disagree": 0, "too_close_to_tell": 1}, "mean_difference": 0.135, "mean_absolute_difference_as_percent_of_the_mean_size": 5.8, "mean_absolute_difference_in_changes_between_members_as_percent_of_their_mean_size": 47.1}, "RPBE against r²SCAN": {"on_each_member's_sign": {"agree": 4, "disagree": 0}, "on_each_pair's_order": {"agree": 5, "disagree": 0, "too_close_to_tell": 1}, "mean_difference": -0.31, "mean_absolute_difference_as_percent_of_the_mean_size": 13.3, "mean_absolute_difference_in_changes_between_members_as_percent_of_their_mean_size": 0.0}}}]}